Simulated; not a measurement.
{"formula": "RhSb2O6", "space_group": "P4_2/mnm", "property": "plasma frequency and Fermi velocity", "method": {"name": "r²SCAN", "program": "The DFT code and BoltzTraP2 26.3.1", "known_error": "In our tests on 28 metals, its plasma frequencies missed the measured ones by 13% in the median and were mostly too high, most of all in the magnets Fe and FeSn, at 1.7 and 2.6 times the measured."}, "notes": ["BoltzTraP2 interpolated the bands from 105 irreducible k-points. The sums over the Fermi surface are at 300 K, without spin–orbit coupling. The plasma frequency is Drude's, unscreened. All electrons are taken to have one mean free path λ, which isn't calculated. Correlations that make electrons heavier are left out."], "values": {"plasma_frequency_eV": 2.61, "rms_fermi_velocity_1e5_m_per_s": 3.77, "resistivity_times_mean_free_path_1e-16_ohm_m2": 28.5, "lowest_plasma_frequency_eV": 1.72, "highest_plasma_frequency_eV": 2.96, "resistivity_times_mean_free_path_along_best_axis_1e-16_ohm_m2": 22.6, "resistivity_times_mean_free_path_along_worst_axis_1e-16_ohm_m2": 59.8}, "structure": {"cell": {"a": 4.735, "c": 9.537}, "sites": [["Rh", "2a", 0, 0, 0], ["Sb", "4e", 0, 0, 0.3334], ["O", "4f", 0.3078, 0.3078, 0], ["O", "8j", 0.3068, 0.3068, 0.332]], "relaxed_in": "r²SCAN", "starting_structure": "a guess, made by putting other elements into another crystal's structure, and relaxing or resizing it with learned potentials"}, "ground_state": {"method": "r²SCAN", "program": "dft", "energy_above_hull_meV_per_atom": 85, "magnetic_order": "none"}, "notes_on_the_results": {"notes": ["The plasma frequency is 2.96 eV in the ab plane and 1.72 along c, with a root mean square of 2.61. On their own k-mesh, these sums have 0.22 states per eV and atom at the Fermi level.", "The resistivity times λ is 22.6 × 10⁻¹⁶ Ω m² in the ab plane and 59.8 along c, with a harmonic mean of 28.5."]}, "run_times": {"this_property": ["r²SCAN single point with band energies, 3 runs (18 atoms, 196 k-points): from 7 s (bands at 50 k-points) to 22 s (bands at 320 k-points) on 16 vCPUs (AMD EPYC), summing to 40 s.", "BoltzTraP2, band interpolation and Boltzmann transport, 2 runs (18 atoms, 3 bands): 2 s (50 irreducible k-points) and 3 s (105 irreducible k-points) on 4 vCPUs (AMD EPYC).", "Together these used 11 vCPU-minutes."]}}